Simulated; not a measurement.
{"formula": "Ba4TiRu3O12", "space_group": "R-3m", "property": "surface energy and band edges", "of": {"face": "(0 0 0 1)", "terminations": ["Ru, with Ba at 0.95 Å beneath it as cut", "3 O, with Ba at 0.14 Å and Ru at 1.29 Å beneath it as cut"]}, "method": {"name": "r²SCAN on a slab, with HSE06 for the band edges that are marked so", "program": "dft"}, "notes": ["The cut breaks 21.1 Ba–O (2.82 to 2.97 Å) and 10.6 Ru–O (1.99 Å) bonds per nm², for the two new faces together.", "The slab's two sides differ, so its energy and stress are their means, and any pair of numbers is in the order of the terminations.", "The slab is bare and stoichiometric. A learned potential (PET-OMat) chose its cut and starting positions, from which r²SCAN relaxed it, with its middle held.", "The remaining notes are on the crystal's structure and ground state.", "r²SCAN can choose the wrong magnetic order, or give one to a crystal that really has none."], "caution": "Some of these results are doubtful; see the notes after them.", "structure": {"cell": {"a": 5.729, "c": 28.514}, "sites": [["Ba", "6c", 0, 0, 0.1262], ["Ba", "6c", 0, 0, 0.289], ["Ti", "3a", 0, 0, 0], ["Ru", "3b", 0, 0, 0.5], ["Ru", "6c", 0, 0, 0.4109], ["O", "18h", 0.1556, 0.8444, 0.4547], ["O", "18h", 0.1645, 0.8355, 0.0391]], "relaxed_in": "r²SCAN", "starting_structure": "a guess, made by putting other elements into another crystal's structure, and relaxing or resizing it with learned potentials", "slab": {"atoms": 60, "thickness_A": 28.5, "surface_cell": {"a": 5.73, "b": 5.73, "gamma": 120.0}}}, "values": {"mean_surface_energy_J_per_m2": null, "ionisation_energy_eV": null, "electron_affinity_eV": null}, "ground_state": {"method": "r²SCAN", "program": "dft", "energy_above_hull_meV_per_atom": 3, "magnetic_order": "antiferromagnetic"}, "notes_on_the_results": {"notes": ["Those differ slightly, which adds to the error of any difference between the runs, and can by itself fail a check.", "The slab, or the cell that it's set against, may not have kept the crystal's state of spins and orbitals. So its figures are unreliable, and none is given as a value.", "The remaining notes are on the crystal's structure and ground state.", "Without a U, the gap in r²SCAN of a compound with moments on an open d shell can be several times too narrow.", "The ground state leaves out spin–orbit coupling, which is strong on Ru, and can change or remove the moments, and with them the order and any gap."], "on_the_method": {"known_error": "None applies, since it gives no value."}}, "run_times": {"this_property": ["The learned potential PET-OMat, first guess at the structure, which DFT may not use (20 atoms): 19 s on 4 vCPUs (AMD EPYC).", "The learned potential PET-OMat, screening and relaxations of candidate slabs, 4 runs: from 75 s (at most 96 atoms, 1 face) to 18 min (at most 200 atoms, 6 faces) on 16 vCPUs (AMD EPYC), summing to 25 min.", "r²SCAN single point, 23 runs (spin-polarised): from 33 s (40 atoms, 16 k-points, cell with vacuum) to 20 min (100 atoms, 60 k-points, cell with vacuum) on 16 vCPUs, summing to 1.7 h.", "r²SCAN single point, 2 runs (20 atoms, spin-polarised): 55 s (100 k-points) and 96 s (105 k-points) on 4 vCPUs (AMD EPYC).", "r²SCAN single point, 2 runs (60 k-points, spin-polarised, cell with vacuum): 7.1 min (100 atoms) and 12 min (120 atoms) on 32 vCPUs (AMD EPYC).", "r²SCAN relaxation in a fixed cell, 13 runs (spin-polarised, cell with vacuum): from 77 s (40 atoms, 49 k-points, 5 steps) to 18 min (120 atoms, 28 k-points, 6 steps) on 16 vCPUs (AMD EPYC), summing to 89 min.", "r²SCAN single point with band energies, 3 runs (100 atoms, bands at 18 k-points, spin-polarised, cell with vacuum): from 5.9 min (15 k-points) to 25 min (60 k-points) on 16 vCPUs (AMD EPYC), summing to 45 min.", "r²SCAN single point with band energies, 2 runs (20 atoms, bands at 1 k-point, spin-polarised): 17 s (32 k-points) and 24 s (64 k-points) on 4 vCPUs (AMD EPYC).", "HSE06 single point with band energies (20 atoms, 32 k-points, bands at 2 k-points, spin-polarised): 84 s on 16 vCPUs (AMD EPYC).", "HSE06 single point, 4 runs (spin-polarised, cell with vacuum): from 13 min (60 atoms, 6 k-points) to 18 min (60 atoms, 8 k-points) on 16 vCPUs (AMD EPYC), summing to 63 min.", "HSE06 single point (80 atoms, 12 k-points, spin-polarised, cell with vacuum): 20 min on 32 vCPUs (AMD EPYC).", "r²SCAN relaxation in a fixed cell (40 atoms, 16 k-points, spin-polarised, cell with vacuum, 10 steps): 7.2 min on 16 vCPUs (AMD EPYC).", "Together these used 109 vCPU-hours.", "These runs were for 5 cuts of its faces together."]}}